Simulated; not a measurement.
{"title": "Diffusion of Na through WC, as an interstitial", "series": ["Guests in WC, between the sites", "Na in conducting carbides, between the sites"], "method": "Plane-wave PAW DFT in our DFT code, in a neutral periodic cell of the ideal crystal, of fixed size, at 0 K, with no zero-point energy or spin–orbit coupling. The learned potential PET-OMat-S 1.0 proposed starting structures, and gives none of the values. r²SCAN relaxed them with quicker settings: a 2×2×2 k-mesh, a smearing of 0.2 eV, coarser grids, larger cores for a host's late metals, and plane waves that fade out around 390 eV. r²SCAN's energies are single points at those structures, on a 6×6×6 mesh (interpolated from a coarser one) with that cutoff at 390 eV and a search for lower electronic and magnetic states, and are extrapolated from a smearing of 0.1 eV to none. PBEsol, RPBE and optB86b-vdW gave single points on the coarse mesh, with spin only where r²SCAN has moments and with those structures stretched to each one's own lattice, and take r²SCAN's correction for the mesh.", "search": "The potential found 3 forms and tried 14 paths between them. r²SCAN then made 9 relaxations, screened the saddles that could matter by single points, and made 2 climbing-image elastic bands, from bent starts. No saddle's vibrations were calculated. The search lets the guest push out a host atom that stays near, but adds no other defect to the ideal crystal. This is diffusion through the perfect lattice, while in a real film grain boundaries are often much faster.", "definitions": "The migration barrier is the highest saddle of the lowest path found on which the guest can travel without end, over the defect's lowest form. The highest saddle over the guest's own element is the solution energy plus the barrier. The guest comes from body-centred cubic Na. The host's formation energy takes its carbon from diamond. A relaxation volume is by how much the defect would swell the crystal at a fixed shape (which the bulk modulus also assumes), and directions are on the conventional cell's three axes.", "known_errors": "Interstitials' barriers in compounds haven't been checked against measurements. In tests, a final mesh 1.6 times as dense moved 9 barriers by 0.01 eV on average (0.4% of their size, and 0.03 eV at most), and 21 vacancies' formation energies by 0.03 eV on average (1.4% of their size, and 0.13 eV at most). Cells of twice the size moved 14 barriers by 0.09 eV on average (3.0% of their size, and 0.39 eV at most), and 12 vacancies' formation energies by 0.07 eV on average (2.3% of their size, and 0.29 eV at most). VASP in our DFT code's place moved 7 barriers by 0.01 eV on average (0.3% of their size, and 0.02 eV at most), and 4 vacancies' formation energies by 0.01 eV on average (0.3% of their size, and 0.02 eV at most). The search can miss a lower path or form. Of 53 routes that a test searched again, twice as hard and with other potentials, 4 ended with a saddle or a resting form over 0.1 eV lower, and 2 with one that much higher, by up to 23% of the barrier. ", "host": {"name": "WC", "structure": "WC type", "space_group": "P-6m2 (187)", "r²SCAN lattice constants, Å": [2.913, 2.913, 2.836], "r²SCAN bulk modulus, GPa": 404, "supercell": "128 sites, at least 11.34 Å from their images", "formation energy, eV per atom": {"r²SCAN": -0.23, "PBEsol": -0.25, "RPBE": -0.2, "optB86b-vdW": -0.25}, "r²SCAN mean Bader charges, e": {"W": 1.49, "C": -1.49}, "r²SCAN chemical potentials, in eV from the pure elements'": {"W-rich": {"W": 0.0, "C": -0.46}, "C-rich": {"W": -0.46, "C": 0.0}}}, "values": {"migration barrier, eV": {"r²SCAN": 1.75, "PBEsol": 1.74, "RPBE": 1.79, "optB86b-vdW": 1.92}, "solution energy, eV": {"r²SCAN": 11.53, "PBEsol": 11.62, "RPBE": 11.7, "optB86b-vdW": 11.35}, "highest saddle over the guest's own element, eV": {"r²SCAN": 13.27, "PBEsol": 13.36, "RPBE": 13.48, "optB86b-vdW": 13.28}, "directions": "That barrier is for travel along [0 0 1] or any equivalent.", "migration barrier in all three dimensions, eV": {"r²SCAN": 2.07, "PBEsol": 1.74, "RPBE": 1.79, "optB86b-vdW": 1.92}, "agreement": "r²SCAN, PBEsol, RPBE and optB86b-vdW put the migration barrier from 1.74 to 1.92 eV, a spread of 10% of r²SCAN's value."}, "rates": {"about": "Each is log₁₀ of a rate in s⁻¹, as ν exp(−E/kT) with that functional's energy. ν is 6.6 THz, the frequency in a sine-shaped well of the limiting hop's r²SCAN height, length and mass. That leaves out the entropy and the number of equivalent hops, which can add two or more decades, and an error of 0.1 eV is 0.75 decades at 400 °C.", "one interstitial's passages over the highest saddle": {"100 °C": {"r²SCAN": -10.8, "PBEsol": -10.7, "RPBE": -11.3, "optB86b-vdW": -13.1}, "400 °C": {"r²SCAN": -0.3, "PBEsol": -0.2, "RPBE": -0.5, "optB86b-vdW": -1.6}, "800 °C": {"r²SCAN": 4.6, "PBEsol": 4.6, "RPBE": 4.4, "optB86b-vdW": 3.8}}}, "the lowest form, in r²SCAN": {"form": "The guest lies off the sites, 1.68 Å from the nearest.", "guest's nearest atoms' distances, Å": {"C": [1.9, 1.9, 1.9], "W": [2.32, 2.32, 2.32, 2.32, 2.32, 2.32]}, "guest's Bader charge, e": 0.65, "guest's Bader volume, Å³": 4.2, "guest's moment, μB": 0.0, "relaxation volume, Å³": 13.6, "atoms around the guest (x y z from it, Å)": "C -1.65 0.95 0.00; C 1.65 0.95 0.00; C 0.00 -1.90 0.00; W 0.00 1.78 -1.48; W -1.54 -0.89 -1.48; W 1.54 -0.89 -1.48; W 0.00 1.78 1.48; W -1.54 -0.89 1.48; W 1.54 -0.89 1.48; C -1.47 0.85 -2.84; C 1.47 0.85 -2.84; C 0.00 -1.70 -2.84; C -1.47 0.85 2.84; C 0.00 -1.70 2.84; C 1.47 0.85 2.84; C 2.94 -1.70 0.00; C -2.94 -1.70 0.00; C 0.00 3.39 0.00"}, "the highest saddle, in r²SCAN": {"on a hop in which": "the guest moves 2.83 Å", "guest's nearest atoms' distances, Å": {"W": [2.05, 2.05, 2.05], "C": [2.24, 2.24, 2.25, 2.25, 2.25, 2.25]}, "guest's Bader charge, e": 0.74, "guest's Bader volume, Å³": 4.5, "guest's moment, μB": 0.0, "relaxation volume, Å³": 14.4, "atoms around the guest (x y z from it, Å)": "W 0.01 2.05 0.00; W -1.77 -1.03 0.00; W 1.78 -1.03 0.00; C -1.51 0.87 1.42; C -1.51 0.87 -1.42; C 1.51 0.87 1.42; C 0.00 -1.74 1.41; C 1.51 0.87 -1.42; C 0.00 -1.74 -1.42; W 0.00 1.68 2.83; W -1.46 -0.85 2.83; W 0.00 1.68 -2.83; W -1.46 -0.85 -2.83; W 1.46 -0.85 2.83; W 1.46 -0.85 -2.83; W -2.93 1.69 0.00; W 2.94 1.69 0.00; W 0.00 -3.39 0.00"}, "path": {"about": "Energies here are r²SCAN's with the quicker settings, over form A, which is the lowest with the final ones. These hops can be repeated without end, and each round advances the guest by 2.84 Å along [0 0 1] on average.", "forms": {"A": {"energy, eV": 0.0, "form": "The guest lies off the sites, 1.68 Å from the nearest."}}, "hops": [{"from": "A", "to": "A", "in which": "the guest moves 2.83 Å", "top, eV": 1.66}]}, "run_times": ["r²SCAN relaxation of the perfect supercell, in our DFT code (128 atoms): 47 s on 16 vCPUs (AMD EPYC).", "r²SCAN single points at the full cutoff, on the fine mesh with a search for lower electronic states, and on the coarse mesh, in our DFT code, 4 runs (128 to 129 atoms): 577 to 1,121 s each on 16 vCPUs (AMD EPYC, Intel Xeon).", "single points in PBEsol, RPBE, optB86b-vdW, in our DFT code, 2 runs (128 to 129 atoms): 96 to 1,150 s each on 8 vCPUs (AMD EPYC, Intel Xeon).", "relaxations of a reference crystal or molecule in each functional, in our DFT code, 8 runs (1 to 8 atoms): 4 to 18 s each on 8 vCPUs (AMD EPYC).", "a search for forms and paths with the learned potential PET-OMat-S 1.0, which only proposes structures (129 atoms): 816 s on 8 vCPUs (AMD EPYC).", "a stretch of the search for the lowest path, which is many r²SCAN relaxations and elastic bands, in our DFT code (129 atoms): 2,491 s on 16 vCPUs (Intel Xeon)."]}